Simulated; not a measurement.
{"property": "segregation of a dopant, solute or vacancy to a planar fault", "host": "Ti", "host_structure": "hcp", "fault": "top of the slip by 1/3[-1 2 -1 0] on (1 0 -1 0)", "guest": "In on a site of Ti", "series": ["Guests on sites of Ti at the top of the slip by 1/3[-1 2 -1 0] on (1 0 -1 0) in hcp Ti"], "definition": "A negative one means that the fault binds the guest. The crystal has slipped by 0.35 of the vector, where its energy is highest, so a negative one lowers the barrier to slip.", "method": "r²SCAN, with plane waves and PAW, in a fixed periodic cell of 144 sites, in which the faults lie 23 Å apart and the guest 11.0 Å from its images. The learned potential PET-MAD, which knows no charge, relaxed 15 starts, with the guest or its neighbours pushed off each site. r²SCAN relaxed every atom, from each ideal site, keeping each start's symmetry, with each atomic plane's centre held sideways. The plane waves faded out smoothly about a cutoff of 360 eV, with Gaussian smearing of 0.2 eV, and energies are taken to zero width. It was relaxed on 3×3×1 k-points, and its energy is on 6×6×2. The DFT code's search for lower electronic states ran on each final structure, on the coarser mesh, and included magnetic ones. PBEsol and RPBE repeated the main sites as single points on r²SCAN's structures, at 330 and 330 eV. The structures were scaled by 0.989 for PBEsol and 1.011 for RPBE, which brings the pure host to that functional's own volume. There is no spin–orbit coupling, and no vibration or temperature. Neighbours are listed out to 3.51 Å, or to 1.22 times the nearest one's distance if that is more.", "known_errors": "These segregation energies haven't been checked against measurements. Wider or longer cells, or denser k-meshes, moved the energies of ten substitutional solutes in nonmagnetic elemental metals by 0.005 eV (5%) on average, and at most by 0.02. Larger cells weren't tried in compounds. A search with three times the starts and no symmetry changed one of 13 cases drawn at random, none of them an interstitial, by over 0.01 eV. That was Ni in TiN, by 0.06, which can leave its site in several directions. A metal's expansion is an estimate, corrected by the finer mesh's stress and a guessed stiffness, and can differ by 0.05 Å from its relaxed structure's.", "doubts": ["Some of these results are doubtful; see the notes after them."], "segregation_energy_on_the_site_nearest_the_fault's_middle_eV": {"PBEsol": -0.087, "RPBE": -0.123}, "lowest_site_near_the_fault": {"height_ang": -1.85, "segregation_energy_eV": {"PBEsol": -0.158, "RPBE": -0.203}}, "clean_fault_r2SCAN": {"energy_mJ_per_m2": 294, "expansion_along_the_normal_ang": 0.18, "volume_for_each_site_ang3": 17.45}, "perfect_crystal_r2SCAN": {"space_group": "P6_3/mmc (194)", "unstrained_cell_to_which_the_indices_refer": {"a_ang": 2.936, "b_ang": 2.936, "c_ang": 4.639, "alpha": 90.0, "beta": 90.0, "gamma": 120.0}, "bulk_modulus_at_fixed_shape_and_sites_GPa": 117}, "structures_r2SCAN": {"about": "The atoms are those nearest the guest, in Å from it, with z along the fault's normal.", "cell_ang": [[5.872, -9.278, 0.0], [5.872, 9.278, 0.0], [0.44, 0.0, 23.067]], "at_a_height_of_-0.81_ang": ["In 0.000 0.000 0.000", "Ti 0.518 0.000 2.767", "Ti -2.988 0.000 -0.052", "Ti -1.425 2.380 -1.147", "Ti -1.425 -2.380 -1.147", "Ti 1.522 2.339 -1.118", "Ti 1.522 -2.339 -1.118", "Ti -1.402 0.000 -2.692", "Ti -1.004 2.406 1.569", "Ti -1.004 -2.406 1.569", "Ti 1.502 0.000 -2.691", "Ti 3.084 0.000 0.074", "Ti 1.967 2.321 1.610", "Ti 1.967 -2.321 1.610", "Ti -2.416 0.000 2.627", "Ti 0.039 2.349 -3.605", "Ti 0.039 -2.349 -3.605", "Ti 3.419 0.000 2.703", "Ti 0.026 4.614 -0.104", "Ti 0.026 -4.614 -0.104", "Ti -3.891 -2.303 1.616", "Ti -3.891 2.303 1.616", "Ti 0.485 2.329 4.179", "Ti 0.485 -2.329 4.179", "Ti -4.361 -2.321 -1.059", "Ti -4.361 2.321 -1.059", "Ti -4.358 0.000 -2.660", "Ti -2.879 -2.315 -3.592", "Ti -2.879 2.315 -3.592", "Ti 4.408 0.000 -2.684"], "at_the_reference": ["In 0.000 0.000 0.000", "Ti 0.001 -2.355 -1.702", "Ti 0.001 2.355 -1.702", "Ti -1.483 -2.356 0.878", "Ti -1.483 2.356 0.878", "Ti 1.485 -2.356 0.877", "Ti 1.485 2.356 0.877", "Ti -2.951 0.000 -0.033", "Ti 1.448 0.000 2.573", "Ti -1.447 0.000 2.574", "Ti 2.953 0.000 -0.034", "Ti -1.498 0.000 -2.551", "Ti 1.501 0.000 -2.551", "Ti -2.959 -2.345 -1.704", "Ti -2.959 2.345 -1.704", "Ti 2.962 -2.346 -1.705", "Ti 2.962 2.346 -1.705", "Ti 0.001 -2.355 3.445", "Ti 0.001 2.355 3.445", "Ti 0.001 4.599 -0.008", "Ti 0.001 -4.599 -0.008", "Ti -1.472 -2.322 -4.224", "Ti -1.472 2.322 -4.224", "Ti 1.474 -2.322 -4.224", "Ti 1.474 2.322 -4.224", "Ti 4.408 -2.322 0.847", "Ti 4.408 2.322 0.847", "Ti -2.924 -2.323 3.414", "Ti -2.924 2.323 3.414", "Ti 2.926 -2.323 3.414"]}, "notes_on_the_results": {"doubts": ["r²SCAN gave the host's atoms moments of up to 0.62 μB, though it isn't a magnet, and magnetised the fault even without a guest. It tends to overstate metals' magnetism."]}, "run_times": ["r²SCAN relaxation of the perfect crystal, in the DFT code (2 atoms): 17 s on 8 vCPUs (AMD EPYC).", "r²SCAN single points of the perfect crystal, in the DFT code (18 atoms): 259 s on 8 vCPUs (AMD EPYC).", "r²SCAN relaxations and single points along a slip, in the DFT code, 2 runs (18 atoms): 1,032 to 3,156 s each on 16 vCPUs (AMD EPYC).", "a search of a guest's sites and forms on the learned potential PET-MAD (144 atoms): 41 s on 16 vCPUs (AMD EPYC).", "r²SCAN runs of the wide cell without a guest, in the DFT code, 2 runs (144 atoms): 140 to 595 s each on 16 vCPUs (AMD EPYC, AMD EPYC 9755).", "r²SCAN relaxation and single point of a guest at one site, in the DFT code, 5 runs (144 atoms): 5,531 to 21,281 s each on 32 vCPUs (AMD EPYC, Intel Xeon).", "PBEsol search for the perfect crystal's volume, in the DFT code (2 atoms): 5 s on 8 vCPUs (AMD EPYC).", "PBEsol single points on r²SCAN's structures, in the DFT code, 3 runs (144 atoms): 1,101 to 1,144 s each on 16 vCPUs (AMD EPYC 9755).", "RPBE search for the perfect crystal's volume, in the DFT code (2 atoms): 7 s on 8 vCPUs (AMD EPYC).", "RPBE single points on r²SCAN's structures, in the DFT code, 3 runs (144 atoms): 1,342 to 1,870 s each on 16 vCPUs (AMD EPYC 9755)."]}